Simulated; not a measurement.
{"property": "how strain changes a point defect's energies", "host": "β-Ga2O3", "formula": "Ga2O3", "defect": "Be on a site of Ga paired with Ca on a site of Ga", "symbol": "Be_Ga–Ca_Ga", "method": "Plane-wave PAW DFT, in a supercell of 170 sites with one k-point away from Γ, Gaussian smearing of 0.01 eV and no symmetry, at 0 K and without vibrations, dispersion or spin–orbit coupling. Each charge starts from its own lowest site, structure and spin, which a search of many sites, rebonded shapes and random moves had found in r²SCAN and HSE06, without strain and with an older build. HSE06 relaxed the atoms to 0.005 eV/Å without strain, and to 0.01 at each strain of the series. DD-r²SCAN and r²SCAN each moved the atoms again, without strain. Each method has its own lattice and elastic constants, and its cutoff's middle is 510 eV in HSE06, 570 eV in DD-r²SCAN and 570 eV in r²SCAN. DD-r²SCAN is a dielectric-dependent global hybrid on r²SCAN, whose 26.5% of exact exchange is the inverse of r²SCAN's optical permittivity. G₀W₀ gives only the slope of the host's gap, on r²SCAN's orbitals and lattice and among 4×2×2 k-points, and warned that its gap or screening isn't converged. Each relaxed cell was searched for lower electronic states, with an open shell's net spin held. A strained one starts from the unstrained structure and magnetic order, so another form may come lower under strain. Dipoles come from the stress less the perfect supercell's, averaged over the defect's own symmetry. Charged formation energies have Kumagai and Oba's correction, with r²SCAN's static permittivity and its slope in the strain. Their dipoles take the band edge's own slope, in place of the program's estimated offset.", "known_error": "Against measurements, and as a share of their mean size, HSE06 missed the volumes of 12 dopants in Si, Ge, GaAs and diamond by 20% on average, the pressure shifts of 16 levels in Si, Ge, GaAs and InP by 19%, and the traceless dipoles of 6 defects in Si and diamond by 26%, with every clear sign right. Most of those levels' shifts are largely the band's own. No other host was checked, and so no oxide or nitride.", "definitions": "Strain and stress are positive in tension. The conventional cell's a lies along x and its b in the plane of x and y, and tensors are listed as xx, yy, zz, yz, xz and xy. The elastic dipole is minus the formation energy's slope in the strain, with the atoms' chemical potentials fixed. The relaxation volume is that energy's slope in the pressure, where 1 Å³ is 6.24 meV/GPa. It's the crystal's change of volume at a fixed number of sites. An atom's listed neighbours are only its nearest, and may leave out bonds that are over about a tenth longer. A charged defect's values depend on where its electrons go, and have the Fermi level tied to the valence band's top unless they name the conduction band. Where a strain splits either edge, dipoles and slopes take its mean, while the series takes the highest valence state and the lowest conduction one. Under biaxial strain the crystal is a film on the named plane with a free face, and under uniaxial stress a bar along the named direction with free sides, both by linear elasticity. The values hold only for the printed form and its copies under the host's symmetry. Any form on an unlike site or along an unlike bond wasn't strained, though it can lie close in energy and have slopes of the other sign.", "notes": ["At the charge -2: In the search this pair lay above its separated parts at every Fermi level, so it isn't bound, and would last only while they can't move.", "By the search it can also take the charge +1, at which it wasn't strained.", "All the methods share a supercell and k-point that needn't have the host's symmetry. Where an unpaired electron has nearly equal orbitals to choose from, that can pick one or turn the dipole."], "host_crystal": {"space_group": "C2/m", "a_b_c_Å": {"HSE06": [12.279, 3.042, 5.808], "DD-r²SCAN": [12.163, 3.017, 5.77], "r²SCAN": [12.256, 3.04, 5.809]}, "β_in_HSE06_degrees": 103.8, "volume_per_atom_Å3": {"HSE06": 10.53, "DD-r²SCAN": 10.28, "r²SCAN": 10.51}, "bulk_modulus_GPa": {"HSE06": 181, "DD-r²SCAN": 197, "r²SCAN": 181}, "elastic_constants_in_HSE06_GPa": {"C11": 246, "C12": 127, "C13": 135, "C15": -19, "C22": 357, "C23": 81, "C25": 14, "C33": 358, "C35": 8, "C44": 52, "C46": 18, "C55": 76, "C66": 99}, "band_gap_eV": {"HSE06": 4.19, "DD-r²SCAN": 5.74, "r²SCAN": 3.02}, "gap_under_pressure_meV_per_GPa": {"HSE06": 46.3, "DD-r²SCAN": 44.7, "r²SCAN": 45.0, "G₀W₀": 53.8}, "dipole_to_add_per_unit_charge_for_the_conduction_band_in_HSE06_eV": [8.4, 7.8, 9.0, 0.0, -0.6, 0.0]}, "states": [{"charge": 0, "net_spin_μB": 0, "structure_in_HSE06": {"point_group_within_0.1_Å": "1", "in_words": "One Be has 4 O at 1.57 to 1.72 Å, and lies 0.41 Å from a site of Ga, which in the perfect crystal has 4 neighbours at a mean 1.84 Å. One Ca has 6 O at 2.15 to 2.43 Å, and lies 0.32 Å from a site of Ga, which in the perfect crystal has 6 neighbours at a mean 2.00 Å. The host's other largest moves are O by 0.82 Å, O by 0.69 Å and O by 0.33 Å.", "nearest_atoms_Å": ["Be 0.02 -0.62 1.49", "Ca -0.02 0.62 -1.49", "O -1.21 -0.75 2.46", "O 0.97 0.64 1.42", "O 0.67 -2.04 0.99", "O -0.09 -1.35 -0.07", "O 2.12 0.69 -1.40", "O -0.46 2.48 -0.47", "O -2.04 0.67 -2.51", "O 0.15 -0.99 -3.17", "O 0.14 2.34 -3.19"]}, "Bader_charges_and_volumes_in_HSE06": "Be +1.75 e and 1.5 Å³; Ca +1.60 e and 11.0 Å³; the perfect host's Ga +2.01 e and 7.7 Å³; the perfect host's O -1.34 e and 12.4 Å³", "elastic_dipole_eV": {"HSE06": [11.5, 8.4, 4.0, 4.2, -0.2, 0.0], "DD-r²SCAN": [11.5, 9.3, 3.8, 4.4, -0.5, 0.2], "r²SCAN": [10.4, 8.4, 3.1, 4.2, -0.6, 0.2]}, "relaxation_volume_Å3": {"HSE06": 7.6, "DD-r²SCAN": 7.1, "r²SCAN": 7.0}, "slopes_of_the_formation_energy": {"meV_per_%_of_biaxial_strain": {"(0 0 1)": {"HSE06": -175, "DD-r²SCAN": -183, "r²SCAN": -169}}, "meV_per_%_of_strain_under_uniaxial_stress": {"[1 0 0]": {"HSE06": -77, "DD-r²SCAN": -74, "r²SCAN": -67}}}}, {"charge": -1, "net_spin_μB": 1, "structure_in_HSE06": {"point_group_within_0.04_Å": "1", "in_words": "One Be has 4 O at 1.63 to 1.74 Å, and lies 0.26 Å from a site of Ga, which in the perfect crystal has 4 neighbours at a mean 1.84 Å. One Ca has 6 O at 2.15 to 2.35 Å and 1 Ga at 3.10 Å, and lies 0.19 Å from a site of Ga, which in the perfect crystal has 6 neighbours at a mean 2.00 Å. The host's other largest moves are O by 0.54 Å and O by 0.31 Å. The largest moments, in μB, are 0.80 on O and 0.10 on O.", "nearest_atoms_Å": ["Be -0.08 -0.76 -1.50", "Ca 0.08 0.76 1.50", "O -0.99 -2.11 -1.58", "O -0.93 0.65 -1.49", "O 1.23 -0.73 -2.52", "O 0.38 -1.11 0.14", "O -2.06 0.79 1.30", "O 0.54 2.56 0.37", "O 2.14 0.76 2.44", "O -0.05 -0.91 3.11", "O -0.05 2.45 3.13", "Ga 0.09 3.86 1.66"]}, "Bader_charges_and_volumes_in_HSE06": "Be +1.76 e and 1.5 Å³; Ca +1.59 e and 10.6 Å³", "elastic_dipole_eV": {"HSE06": [5.9, 5.6, 4.3, -1.5, 1.5, -0.7], "DD-r²SCAN": [6.3, 6.5, 5.2, -1.3, 2.0, -0.6], "r²SCAN": [6.1, 6.0, 2.4, -1.7, 0.8, -0.6]}, "relaxation_volume_Å3": {"HSE06": 4.8, "DD-r²SCAN": 5.0, "r²SCAN": 4.5}, "relaxation_volume_with_the_Fermi_level_at_the_conduction_band_Å3": {"HSE06": -2.6, "DD-r²SCAN": -2.2, "r²SCAN": -2.7}, "slopes_of_the_formation_energy": {"meV_per_%_of_biaxial_strain": {"(0 0 1)": {"HSE06": -91, "DD-r²SCAN": -99, "r²SCAN": -108}}, "meV_per_%_of_strain_under_uniaxial_stress": {"[1 0 0]": {"HSE06": -34, "DD-r²SCAN": -34, "r²SCAN": -39}}}}, {"charge": -2, "net_spin_μB": 0, "structure_in_HSE06": {"point_group_within_0.1_Å": "1", "in_words": "One Be has 3 O at 1.56 to 1.69 Å and 1 O at 1.84 Å, and lies on a site of Ga, which in the perfect crystal has 4 neighbours at a mean 1.84 Å. One Ca has 6 O at 2.16 to 2.32 Å and 2 Ga at 3.03 to 3.09 Å, and lies on a site of Ga, which in the perfect crystal has 6 neighbours at a mean 2.00 Å. The host's other largest moves are O by 0.37 Å and O by 0.33 Å.", "nearest_atoms_Å": ["Be -1.41 -0.75 -0.30", "Ca 1.41 0.75 0.30", "O -0.72 0.62 -0.05", "O -1.85 -0.79 -1.92", "O -0.47 -2.12 0.01", "O -2.71 -0.78 1.00", "O 2.04 -0.99 -0.91", "O 1.99 2.53 -0.90", "O 1.39 -0.93 1.86", "O 3.54 0.77 1.17", "O 1.39 2.47 1.86", "Ga 1.44 -2.27 0.35", "Ga 1.52 3.84 0.36"]}, "Bader_charges_and_volumes_in_HSE06": "Be +1.76 e and 1.5 Å³; Ca +1.58 e and 10.4 Å³", "elastic_dipole_eV": {"HSE06": [7.6, 7.4, 4.7, -0.3, 0.4, 0.4], "DD-r²SCAN": [7.9, 8.3, 5.2, -0.2, 0.2, 0.5], "r²SCAN": [7.8, 7.8, 4.2, -0.2, 0.5, 0.5]}, "relaxation_volume_Å3": {"HSE06": 6.0, "DD-r²SCAN": 5.9, "r²SCAN": 6.1}, "relaxation_volume_with_the_Fermi_level_at_the_conduction_band_Å3": {"HSE06": -8.8, "DD-r²SCAN": -8.4, "r²SCAN": -8.3}, "slopes_of_the_formation_energy": {"meV_per_%_of_biaxial_strain": {"(0 0 1)": {"HSE06": -122, "DD-r²SCAN": -130, "r²SCAN": -130}}, "meV_per_%_of_strain_under_uniaxial_stress": {"[1 0 0]": {"HSE06": -40, "DD-r²SCAN": -39, "r²SCAN": -43}}}}], "levels": [{"transition": "(0/-1)", "above_the_valence_band_eV": {"HSE06": 1.57, "DD-r²SCAN": 1.95, "r²SCAN": 0.45}, "growth_of_its_distance_from_the_valence_band_meV_per_GPa": {"HSE06": -17, "DD-r²SCAN": -13, "r²SCAN": -15}, "growth_of_its_distance_from_the_conduction_band_meV_per_GPa": {"HSE06": 64, "DD-r²SCAN": 58, "r²SCAN": 60}}, {"transition": "(-1/-2)", "notes": ["These charges' lowest forms are different centres, on unlike sites, along unlike axes or with their parts exchanged. So this level and its shifts hold only if the defect can move from one to the other."], "above_the_valence_band_eV": {"HSE06": 1.84, "DD-r²SCAN": 2.67, "r²SCAN": 1.06}, "growth_of_its_distance_from_the_valence_band_meV_per_GPa": {"HSE06": 8, "DD-r²SCAN": 6, "r²SCAN": 10}, "growth_of_its_distance_from_the_conduction_band_meV_per_GPa": {"HSE06": 39, "DD-r²SCAN": 39, "r²SCAN": 35}}], "agreement_of_the_methods": "Each of the defect's volumes and slopes has 3 methods. Of the 15 that aren't close to zero, they agree on every sign, and their range is a median 9% of the largest size. They agree on the order of the charges' volumes.", "series_in_HSE06": {"hydrostatic_pressure": {"volume_change_%": [-1.5, 0.0, 1.5], "pressure_GPa": [2.8, 0.0, -2.63], "band_gap_eV": [4.316, 4.19, 4.065], "charge_0": {"change_in_formation_energy_meV": [122, 0, -134], "mean_distance_from_Be_to_its_4_nearest_O_Å": [1.619, 1.626, 1.634], "mean_distance_from_Ca_to_its_4_nearest_O_Å": [2.219, 2.229, 2.238]}, "charge_-1": {"change_in_formation_energy_meV": [78, 0, -84], "mean_distance_from_Be_to_its_4_nearest_O_Å": [1.66, 1.67, 1.68], "mean_distance_from_Ca_to_its_6_nearest_O_Å": [2.256, 2.266, 2.275]}, "charge_-2": {"change_in_formation_energy_meV": [98, 0, -105], "mean_distance_from_Be_to_its_3_nearest_O_Å": [1.638, 1.642, 1.643], "mean_distance_from_Ca_to_its_6_nearest_O_Å": [2.242, 2.253, 2.264]}, "(0/-1)_above_the_valence_band_eV": [1.53, 1.574, 1.623], "(-1/-2)_between_different_centres_above_the_valence_band_eV": [1.86, 1.84, 1.82]}, "biaxial_strain_on_(0 0 1)": {"strain_%": [-2.0, -1.0, 0.0, 1.0, 2.0], "stress_GPa": [-7.17, -3.62, 0.0, 3.62, 7.17], "volume_change_per_unit_strain": 1.39, "band_gap_eV": [4.386, 4.293, 4.19, 4.038, 3.861], "rise_of_the_valence_top_beyond_its_mean_slope_meV": [-2, -1, 0, 41, 98], "charge_0": {"change_in_formation_energy_meV": [312, 165, 0, -185, -390], "mean_distance_from_Be_to_its_4_nearest_O_Å": [1.612, 1.619, 1.626, 1.633, 1.64], "mean_distance_from_Ca_to_its_4_nearest_O_Å": [2.207, 2.217, 2.229, 2.24, 2.252]}, "charge_-1": {"change_in_formation_energy_meV": [167, 88, 0, -139, -306], "mean_distance_from_Be_to_its_4_nearest_O_Å": [1.655, 1.662, 1.67, 1.677, 1.685], "mean_distance_from_Ca_to_its_6_nearest_O_Å": [2.24, 2.252, 2.266, 2.279, 2.293]}, "charge_-2": {"change_in_formation_energy_meV": [220, 116, 0, -209, -466], "mean_distance_from_Be_to_its_3_nearest_O_Å": [1.628, 1.635, 1.642, 1.65, 1.658], "mean_distance_from_Ca_to_its_6_nearest_O_Å": [2.23, 2.241, 2.253, 2.266, 2.279]}, "(0/-1)_above_the_valence_band_eV": [1.429, 1.496, 1.574, 1.62, 1.658], "(-1/-2)_between_different_centres_above_the_valence_band_eV": [1.893, 1.869, 1.84, 1.77, 1.68]}, "uniaxial_stress_along_[1 0 0]": {"strain_%": [-1.0, 0.0, 1.0], "stress_GPa": [-1.6, 0.0, 1.59], "volume_change_per_unit_strain": 0.39, "band_gap_eV": [4.221, 4.19, 4.157], "charge_0": {"change_in_formation_energy_meV": [74, 0, -81], "mean_distance_from_Be_to_its_4_nearest_O_Å": [1.625, 1.626, 1.627], "mean_distance_from_Ca_to_its_4_nearest_O_Å": [2.226, 2.229, 2.232]}, "charge_-1": {"change_in_formation_energy_meV": [36, 0, -38], "mean_distance_from_Be_to_its_4_nearest_O_Å": [1.669, 1.67, 1.671], "mean_distance_from_Ca_to_its_6_nearest_O_Å": [2.263, 2.266, 2.267]}, "charge_-2": {"change_in_formation_energy_meV": [39, 0, -45], "mean_distance_from_Be_to_its_3_nearest_O_Å": [1.644, 1.642, 1.639], "mean_distance_from_Ca_to_its_6_nearest_O_Å": [2.251, 2.253, 2.255]}, "(0/-1)_above_the_valence_band_eV": [1.536, 1.574, 1.617], "(-1/-2)_between_different_centres_above_the_valence_band_eV": [1.843, 1.84, 1.833]}}, "run_times": ["HSE06 relaxation and search for lower states of the perfect supercell, in the DFT code (170 atoms): 29 s on one H200.", "HSE06 relaxation and search for lower states, in the DFT code, 3 runs (170 atoms): 34 to 57 s each on one H100.", "HSE06 relaxations and searches for lower states under strain of the perfect supercell, in the DFT code, 2 runs (170 atoms): 53 to 57 s each on one H200.", "HSE06 relaxations and searches for lower states under strain of the perfect supercell, in the DFT code (170 atoms): 91 s on one H100.", "HSE06 relaxations and searches for lower states under strain, in the DFT code, 3 runs (170 atoms): 197 to 297 s each on one H100.", "DD-r²SCAN relaxation and search for lower states of the perfect supercell, in the DFT code (170 atoms): 42 s on one H200.", "DD-r²SCAN relaxation and search for lower states, in the DFT code, 3 runs (170 atoms): 43 to 115 s each on one H100.", "r²SCAN relaxation and search for lower states of the perfect supercell, in the DFT code (170 atoms): 139 s on 8 vCPUs (AMD EPYC).", "r²SCAN relaxation and search for lower states, in the DFT code, 3 runs (170 atoms): 241 to 551 s each on 8 vCPUs (AMD EPYC 9755)."]}